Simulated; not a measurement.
{"material": "P3₁21 Te(10-10) on Fddd Sc₂S₃(001)", "family": "junctions of semiconductors and insulators", "design": {"substrate": "Sc2S3", "film": "Te", "fit": 1}, "method": "One abrupt interface between two stoichiometric slabs in vacuum, at 0 K, with the film strained to the substrate. Indices are on the axes of each space group's standard setting. Each crystal was relaxed beforehand in r²SCAN+rVV10 in VASP. The learned potential PET-MAD ranked its faces and endings, and with D3 chose the arrangement, and but for magnetic metals and some other magnets set the film's thinning and inner displacements and each slab's far face, which DFT holds as they are. r²SCAN+rVV10 in our DFT code (PAW, 480 eV, dipole correction) relaxed up to 6 Å on each side of the interface, and the same atoms of each slab alone, for up to three pairs of endings. The values are those of the pair with the highest work of separation less the cost of its two cuts, which is the potential's less what the bare slabs gain in DFT. Band edges are those of the unstrained bulk crystals in HSE06, plus any spin–orbit shift from r²SCAN in VASP, lined up by the atoms' potentials in each slab's middle, and followed to the interface along any field there.", "check_against_measurements": {"summary": "The valence offsets were compared with published measurements on 103 pairs, whatever face was measured, and the conduction offsets on 40, many of them derived from measured gaps. They were 0.91 and 0.93 eV off (root mean square). Half of the valence offsets were within 0.38 eV, but 19 missed by over 1 eV, and the worst by 3.9 eV. Sorted afterwards, those with a face that is said to be made neutral by a partly filled plane, or with a warning of a field, did no better than predicting no change, and those with a gap of over 6 eV were about 1.2 eV off. The work and the dipole are unchecked. About a fifth of the library was added after this comparison: most of its magnets, ordered alloys and semimetals, every crystal of over 24 atoms, and those with Pr, Nd or a noble gas.", "properties": {"valence offset": {"bar": "missed, with a mean error in a change of 0.92 eV, against a bar of 0.35 and 1.76 for predicting no change", "least_change_taken_as_resolved": "0.95 eV"}, "conduction offset": {"bar": "missed, with a mean error in a change of 0.70 eV, against a bar of 0.35 and 1.42 for predicting no change", "least_change_taken_as_resolved": "0.95 eV"}}}, "known_limit": "Our DFT code often warns that a k-mesh, which is shifted off Γ, lacks the crystal's symmetry. For 107 bulk crystals with that warning, the HSE06 gaps were within 0.1 eV of VASP's. Its effect on the slabs is untested.", "warnings": ["Nothing tests how far the two crystals would react in time, or whether this interface could be grown. Other faces, endings or oxygen contents can give very different values."], "substrate": {"formula": "Sc2S3", "space_group": "Fddd", "lattice_lengths_A": [7.385, 10.382, 22.053], "face": "(001)", "cells_in_the_ending": 1, "outer_planes_before_relaxing": "ScS₂, Sc₂S₂ at 1.8 Å", "on_the_relaxed_bare_face": "each element's outermost atom lies at a depth of 0.0 Å for S and 0.3 Å for Sc", "hse06_gap_eV": 1.93, "r2scan_rvv10_gap_without_spin_orbit_coupling_eV": 1.31, "spin_orbit_coupling_included": false, "bare_ionisation_energy_eV": 6.01, "bare_electron_affinity_eV": 4.08}, "film": {"formula": "Te", "space_group": "P3_121", "lattice_lengths_A": [4.467, 4.467, 5.95], "face": "(10-10)", "cells_in_the_ending": 1, "outer_planes_before_relaxing": "Te, Te at 1.0 Å, Te at 2.1 Å", "note": "The lattice lengths are the unstrained crystal's, and the bare levels the strained film's.", "hse06_gap_eV": 0.41, "r2scan_rvv10_gap_without_spin_orbit_coupling_eV": 0.34, "spin_orbit_coupling_included": true, "bare_ionisation_energy_eV": 4.66, "bare_electron_affinity_eV": 4.25}, "fit": "3 cells of Te(10-10) on 2 of Sc₂S₃(001), with [1-21-3] along [100], in 76.7 Å² and 134 atoms; the film is strained by +1.1% and −4.9% in the plane and +1.8% along its normal", "values": {"valence_offset_eV": 0.97, "conduction_offset_eV": -0.55, "work_of_separation_J_per_m2": 0.36, "shortest_distance_across_A": 3.07, "interface_dipole_eV": -0.39, "alignment": "straddling (type I), with the lower conduction edge in Te and the higher valence edge in Te"}, "standard_errors": {}, "definitions": {"valence_offset_eV": "The film's valence edge less the substrate's.", "conduction_offset_eV": "The film's conduction edge less the substrate's.", "work_of_separation_J_per_m2": "The energy to part the interface into two relaxed slabs, with the film still strained.", "shortest_distance_across_A": "The shortest distance between an atom of the substrate and one of the film.", "interface_dipole_eV": "How far joining raises the film's levels against the substrate's, from where a common vacuum level puts them."}, "search": ["the learned potential PET-MAD, with D3's dispersion, relaxed 32 placings, and has a work of separation of 0.42 J/m² for this one", "Sc₂S₃ ends, before relaxing and in one cell of its face, in ScS₂, Sc₂S₂ at 1.8 Å", "Te ends, before relaxing and in one cell of its face, in Te, Te at 1.0 Å, Te at 2.1 Å", "Te is chiral, and the search may have laid it in either hand"], "other_endings": [], "bonding": "shortest distance across 3.07 Å (Te–S, the film's atom first); contacts within 1.17 times their covalent radii and 0.7 Å of both atoms' shortest: Te–Sc 2.6 per nm² at 3.07–3.14 Å", "structure": {"cell_A": [[-4.281, 6.018, 0.0], [-8.46, -6.018, 0.0], [0.0, 0.0, 60.48]], "symbols": "Sc S S Sc S S Sc S S Sc Sc S S Sc S S Sc S S Sc Sc S S Sc S S Sc S S Sc Sc S S Sc S S Sc S S Sc Sc S S Sc S S Sc S S Sc Sc S S Sc S S Sc S S Sc Sc S S Sc S S Sc S S Sc Sc S S Sc S S Sc S S Sc Te Te Te Te Te Te Te Te Te Te Te Te Te Te Te Te Te Te Te Te Te Te Te Te Te Te Te Te Te Te Te Te Te Te Te Te Te Te Te Te Te Te Te Te Te Te Te Te Te Te Te Te Te Te", "substrate_atoms": 80, "positions_from_the_learned_potential_A": [[-10.6, -3.0, 8.16], [-8.63, -1.59, 7.9], [-4.11, 1.59, 7.9], [-7.42, -3.01, 9.64], [-1.09, 1.5, 9.77], [-11.66, -1.5, 9.77], [-9.56, 0.0, 9.67], [-4.24, 1.57, 11.5], [-8.5, -1.57, 11.5], [-2.14, 3.01, 11.62], [-7.42, -3.01, 13.38], [-3.21, 4.45, 13.44], [-9.53, -4.45, 13.44], [-0.0, 0.0, 15.17], [-8.45, -1.55, 15.22], [-4.29, 1.55, 15.22], [-2.14, 3.01, 15.28], [-9.47, -4.54, 17.01], [-3.27, 4.54, 17.01], [-7.42, -3.01, 17.07], [-0.0, 0.0, 18.89], [-4.32, 1.53, 18.95], [-8.42, -1.53, 18.95], [-3.19, 0.0, 20.68], [-3.24, 4.56, 20.74], [-1.04, 1.46, 20.74], [-5.33, 3.01, 20.79], [-8.49, -1.44, 22.52], [-4.26, 1.44, 22.52], [-4.28, 6.02, 22.58], [-3.19, -0.0, 24.36], [-1.08, 1.43, 24.42], [-11.64, -1.44, 24.43], [-10.56, -3.02, 26.24], [-4.21, 1.5, 26.22], [-8.51, -1.46, 26.25], [-4.29, 6.01, 26.28], [-11.6, -1.51, 27.97], [-1.12, 1.47, 28.0], [-9.6, 0.02, 27.9], [-4.23, -3.0, 8.16], [-2.26, -1.59, 7.9], [-10.48, 1.59, 7.9], [-5.33, 3.01, 9.64], [-7.46, 1.5, 9.77], [-5.29, -1.5, 9.77], [-3.19, 0.0, 9.67], [-6.33, -4.45, 11.5], [-6.41, 4.45, 11.5], [-4.23, -3.01, 11.62], [-5.33, 3.01, 13.38], [-5.3, -1.57, 13.44], [-7.44, 1.57, 13.44], [-6.37, 0.0, 15.17], [-6.36, 4.47, 15.22], [-6.38, -4.47, 15.22], [-8.51, 3.01, 15.28], [-7.38, 1.48, 17.01], [-5.36, -1.48, 17.01], [-5.33, 3.01, 17.07], [-6.37, 0.0, 18.89], [-6.41, -4.49, 18.95], [-6.33, 4.49, 18.95], [-9.56, 0.0, 20.68], [-5.33, -1.46, 20.74], [-7.41, 1.46, 20.74], [-7.42, -3.01, 20.79], [-2.12, -1.44, 22.52], [-10.63, 1.44, 22.52], [-6.37, 0.0, 22.58], [-9.55, 0.0, 24.37], [-7.46, 1.45, 24.45], [-5.3, -1.43, 24.46], [-4.24, -3.0, 26.26], [-10.61, 1.49, 26.22], [-2.15, -1.49, 26.22], [-6.38, 0.04, 26.32], [-5.19, -1.42, 28.02], [-7.59, 1.47, 28.06], [-3.14, 0.02, 27.89], [-9.03, 1.3, 52.58], [-7.31, 3.34, 51.65], [-4.79, -0.66, 50.55], [-6.92, 1.51, 48.57], [-5.17, -2.46, 47.55], [-2.67, -0.45, 46.53], [-9.05, 1.55, 44.64], [-7.32, 3.56, 43.61], [-4.79, -0.45, 42.59], [-6.92, 1.55, 40.7], [-5.17, -2.46, 39.67], [-2.67, -0.45, 38.66], [-9.05, 1.55, 36.76], [-7.32, 3.56, 35.73], [-4.74, -0.42, 34.7], [-6.77, 1.65, 32.79], [-4.99, -2.3, 31.8], [-2.66, -0.43, 30.85], [-8.99, -4.72, 52.58], [-7.28, -2.68, 51.65], [-9.03, -0.66, 50.55], [-6.89, -4.51, 48.57], [-9.41, -2.46, 47.55], [-6.92, -0.45, 46.53], [-9.01, -4.47, 44.64], [-7.29, -2.46, 43.61], [-9.04, -0.45, 42.59], [-6.89, -4.47, 40.7], [-9.41, -2.46, 39.67], [-6.92, -0.45, 38.66], [-9.01, -4.47, 36.76], [-7.29, -2.46, 35.73], [-9.0, -0.4, 34.69], [-6.86, -4.25, 32.75], [-9.2, -2.19, 31.55], [-6.57, -0.24, 30.7], [-4.78, 1.3, 52.58], [-3.06, 3.34, 51.65], [-4.82, 5.35, 50.55], [-2.67, 1.51, 48.57], [-5.2, 3.56, 47.55], [-11.16, -0.45, 46.53], [-4.8, 1.55, 44.64], [-3.08, 3.56, 43.61], [-4.83, 5.57, 42.59], [-2.68, 1.55, 40.7], [-5.2, 3.56, 39.67], [-11.16, -0.45, 38.66], [-4.8, 1.55, 36.76], [-3.08, 3.56, 35.73], [-4.82, 5.58, 34.72], [-2.52, 1.83, 32.61], [-4.98, 3.57, 31.67], [-11.05, -0.13, 30.65]], "relaxed_positions_A": [[-10.6, -3.0, 8.16], [-8.63, -1.59, 7.9], [-4.11, 1.59, 7.9], [-7.42, -3.01, 9.64], [-1.09, 1.5, 9.77], [-11.66, -1.5, 9.77], [-9.56, 0.0, 9.67], [-4.24, 1.57, 11.5], [-8.5, -1.57, 11.5], [-2.14, 3.01, 11.62], [-7.42, -3.01, 13.38], [-3.21, 4.45, 13.44], [-9.53, -4.45, 13.44], [0.0, 0.0, 15.17], [-8.45, -1.55, 15.22], [-4.29, 1.55, 15.22], [-2.14, 3.01, 15.28], [-9.47, -4.54, 17.01], [-3.27, 4.54, 17.01], [-7.42, -3.01, 17.07], [0.0, 0.0, 18.89], [-4.32, 1.53, 18.95], [-8.42, -1.53, 18.95], [-3.19, 0.0, 20.68], [-3.24, 4.56, 20.74], [-1.04, 1.46, 20.74], [-5.33, 3.01, 20.79], [-8.49, -1.44, 22.52], [-4.26, 1.44, 22.52], [-4.28, 6.02, 22.58], [-3.19, 0.0, 24.36], [-1.08, 1.44, 24.43], [-11.64, -1.44, 24.44], [-10.56, -3.02, 26.23], [-4.21, 1.5, 26.23], [-8.51, -1.46, 26.25], [-4.29, 6.02, 26.28], [-11.59, -1.51, 27.97], [-1.12, 1.47, 28.0], [-9.6, 0.03, 27.9], [-4.23, -3.0, 8.16], [-2.26, -1.59, 7.9], [-10.48, 1.59, 7.9], [-5.33, 3.01, 9.64], [-7.46, 1.5, 9.77], [-5.29, -1.5, 9.77], [-3.19, 0.0, 9.67], [-6.33, -4.45, 11.5], [-6.41, 4.45, 11.5], [-4.23, -3.01, 11.62], [-5.33, 3.01, 13.38], [-5.3, -1.57, 13.44], [-7.44, 1.57, 13.44], [-6.37, 0.0, 15.17], [-6.36, 4.47, 15.22], [-6.38, -4.47, 15.22], [-8.51, 3.01, 15.28], [-7.38, 1.48, 17.01], [-5.36, -1.48, 17.01], [-5.33, 3.01, 17.07], [-6.37, 0.0, 18.89], [-6.41, -4.49, 18.95], [-6.33, 4.49, 18.95], [-9.56, 0.0, 20.68], [-5.33, -1.46, 20.74], [-7.41, 1.46, 20.74], [-7.42, -3.01, 20.79], [-2.12, -1.44, 22.52], [-10.63, 1.44, 22.52], [-6.37, 0.0, 22.58], [-9.55, 0.01, 24.36], [-7.45, 1.45, 24.46], [-5.3, -1.43, 24.47], [-4.24, -2.99, 26.27], [-10.61, 1.5, 26.23], [-2.14, -1.49, 26.23], [-6.37, 0.03, 26.32], [-5.17, -1.41, 28.04], [-7.59, 1.47, 28.06], [-3.14, 0.03, 27.89], [-9.03, 1.32, 52.49], [-7.31, 3.36, 51.55], [-4.79, -0.64, 50.46], [-6.92, 1.54, 48.48], [-5.17, -2.43, 47.46], [-2.67, -0.43, 46.44], [-9.05, 1.57, 44.55], [-7.33, 3.58, 43.52], [-4.8, -0.43, 42.5], [-6.93, 1.57, 40.61], [-5.17, -2.43, 39.58], [-2.67, -0.43, 38.56], [-9.05, 1.57, 36.67], [-7.33, 3.58, 35.64], [-4.79, -0.39, 34.63], [-6.83, 1.62, 32.82], [-4.97, -2.33, 31.85], [-2.64, -0.4, 30.89], [-9.0, -4.69, 52.49], [-7.28, -2.65, 51.55], [-9.04, -0.64, 50.46], [-6.89, -4.48, 48.48], [-9.42, -2.43, 47.46], [-6.92, -0.43, 46.44], [-9.02, -4.45, 44.55], [-7.29, -2.43, 43.52], [-9.04, -0.43, 42.5], [-6.89, -4.45, 40.61], [-9.42, -2.43, 39.58], [-6.92, -0.43, 38.56], [-9.02, -4.45, 36.67], [-7.29, -2.43, 35.64], [-9.04, -0.36, 34.61], [-6.88, -4.27, 32.75], [-9.14, -2.21, 31.58], [-6.63, -0.28, 30.78], [-4.78, 1.32, 52.49], [-3.07, 3.36, 51.55], [-4.82, 5.38, 50.46], [-2.68, 1.54, 48.48], [-5.2, 3.58, 47.46], [-11.17, -0.43, 46.44], [-4.8, 1.57, 44.55], [-3.08, 3.58, 43.52], [-4.83, 5.59, 42.5], [-2.68, 1.57, 40.61], [-5.2, 3.58, 39.58], [-11.17, -0.43, 38.56], [-4.8, 1.57, 36.67], [-3.08, 3.58, 35.64], [-4.85, 5.62, 34.64], [-2.59, 1.79, 32.61], [-4.94, 3.5, 31.74], [-11.04, -0.17, 30.68]], "largest_force_eV_per_A": 0.026}, "run_times": ["structure search with the learned potential PET-MAD and D3 (134 atoms): 189 s on 16 vCPUs (AMD EPYC).", "r²SCAN+rVV10 potentials and edges of a bulk crystal in our DFT code, 2 runs (3 to 20 atoms): 4 to 6 s each on 16 vCPUs (AMD EPYC).", "HSE06 band edges of a bulk crystal in our DFT code (20 atoms): 10 s on 60 vCPUs (AMD EPYC).", "HSE06 band edges of a bulk crystal in our DFT code (3 atoms): 7 s on 16 vCPUs (AMD EPYC).", "r²SCAN+rVV10 relaxation of a slab in our DFT code, 3 runs (54 to 134 atoms): 18 to 421 s each on 16 vCPUs (AMD EPYC, Intel Xeon).", "r²SCAN+rVV10 single point of a slab in our DFT code, 3 runs (54 to 134 atoms): 33 to 265 s each on 16 vCPUs (AMD EPYC, Intel Xeon)."]}